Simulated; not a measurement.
{"material": "Fddd Sc₂Se₃(001) on Ama2 Sr₂GeSe₄(100)", "family": "junctions of semiconductors and insulators", "design": {"substrate": "Sr2GeSe4", "film": "Sc2Se3", "fit": 1}, "method": "One abrupt interface between two stoichiometric slabs in vacuum, at 0 K, with the film strained to the substrate. Indices are on the axes of each space group's standard setting. Each crystal was relaxed beforehand in r²SCAN+rVV10 in VASP. The learned potential PET-MAD ranked its faces and endings, and with D3 chose the arrangement, and but for magnetic metals and some other magnets set the film's thinning and inner displacements and each slab's far face, which DFT holds as they are. r²SCAN+rVV10 in our DFT code (PAW, 480 eV, dipole correction) relaxed up to 6 Å on each side of the interface, and the same atoms of each slab alone, for up to three pairs of endings. The values are those of the pair with the highest work of separation less the cost of its two cuts, which is the potential's less what the bare slabs gain in DFT. Band edges are those of the unstrained bulk crystals in HSE06, plus any spin–orbit shift from r²SCAN in VASP, lined up by the atoms' potentials in each slab's middle, and followed to the interface along any field there.", "check_against_measurements": {"summary": "The valence offsets were compared with published measurements on 103 pairs, whatever face was measured, and the conduction offsets on 40, many of them derived from measured gaps. They were 0.91 and 0.93 eV off (root mean square). Half of the valence offsets were within 0.38 eV, but 19 missed by over 1 eV, and the worst by 3.9 eV. Sorted afterwards, those with a face that is said to be made neutral by a partly filled plane, or with a warning of a field, did no better than predicting no change, and those with a gap of over 6 eV were about 1.2 eV off. The work and the dipole are unchecked. About a fifth of the library was added after this comparison: most of its magnets, ordered alloys and semimetals, every crystal of over 24 atoms, and those with Pr, Nd or a noble gas.", "properties": {"valence offset": {"bar": "missed, with a mean error in a change of 0.92 eV, against a bar of 0.35 and 1.76 for predicting no change", "least_change_taken_as_resolved": "0.95 eV"}, "conduction offset": {"bar": "missed, with a mean error in a change of 0.70 eV, against a bar of 0.35 and 1.42 for predicting no change", "least_change_taken_as_resolved": "0.95 eV"}}}, "known_limit": "Our DFT code often warns that a k-mesh, which is shifted off Γ, lacks the crystal's symmetry. For 107 bulk crystals with that warning, the HSE06 gaps were within 0.1 eV of VASP's. Its effect on the slabs is untested.", "warnings": ["Nothing tests how far the two crystals would react in time, or whether this interface could be grown. Other faces, endings or oxygen contents can give very different values."], "caution": "Some of these results are doubtful; see the notes after them.", "substrate": {"formula": "Sr2GeSe4", "space_group": "Ama2", "lattice_lengths_A": [10.294, 10.559, 7.439], "face": "(100)", "cells_in_the_ending": 2, "outer_planes_before_relaxing": "Sr, Se₂ at 0.6 Å, Sr₂Ge₂Se₄ at 2.6 Å", "on_the_relaxed_bare_face": "each element's outermost atom lies at a depth of 0.0 Å for Sr, 0.2 Å for Se and 2.1 Å for Ge", "hse06_gap_eV": 2.63, "r2scan_rvv10_gap_without_spin_orbit_coupling_eV": 2.13, "spin_orbit_coupling_included": true, "bare_ionisation_energy_eV": 5.09, "bare_electron_affinity_eV": 2.46}, "film": {"formula": "Sc2Se3", "space_group": "Fddd", "lattice_lengths_A": [7.689, 10.84, 23.003], "face": "(001)", "cells_in_the_ending": 1, "outer_planes_before_relaxing": "ScSe₂, Sc₂Se₂ at 1.9 Å", "on_the_relaxed_bare_face": "each element's outermost atom lies at a depth of 0.0 Å for Se and 0.4 Å for Sc", "note": "The lattice lengths are the unstrained crystal's, and the bare levels the strained film's.", "hse06_gap_eV": 1.25, "r2scan_rvv10_gap_without_spin_orbit_coupling_eV": 0.9, "spin_orbit_coupling_included": true, "bare_ionisation_energy_eV": 5.35, "bare_electron_affinity_eV": 4.1}, "fit": "2 cells of Sc₂Se₃(001) on 2 of Sr₂GeSe₄(100), with [100] along [001], in 78.6 Å² and 136 atoms; the film is strained by −2.6% and −3.2% in the plane and +1.6% along its normal", "values": {"valence_offset_eV": 1.28, "conduction_offset_eV": -0.1, "work_of_separation_J_per_m2": 0.62, "shortest_distance_across_A": 2.79, "interface_dipole_eV": 1.53, "alignment": "between types I and II, as the two conduction edges are nearly level"}, "standard_errors": {}, "definitions": {"valence_offset_eV": "The film's valence edge less the substrate's.", "conduction_offset_eV": "The film's conduction edge less the substrate's.", "work_of_separation_J_per_m2": "The energy to part the interface into two relaxed slabs, with the film still strained.", "shortest_distance_across_A": "The shortest distance between an atom of the substrate and one of the film.", "interface_dipole_eV": "How far joining raises the film's levels against the substrate's, from where a common vacuum level puts them."}, "search": ["the learned potential PET-MAD, with D3's dispersion, relaxed 32 placings, and has a work of separation of 0.65 J/m² for this one", "Sr₂GeSe₄(100) is made neutral by a partly filled outer plane, and ends, before relaxing and in 2 cells of its face, in Sr, Se₂ at 0.6 Å, Sr₂Ge₂Se₄ at 2.6 Å", "Sc₂Se₃ ends, before relaxing and in one cell of its face, in ScSe₂, Sc₂Se₂ at 1.9 Å"], "other_endings": [], "bonding": "shortest distance across 2.79 Å (Sc–Se, the film's atom first); contacts within 1.17 times their covalent radii and 0.7 Å of both atoms' shortest: Sc–Se 2.5 per nm² at 2.79 Å, Se–Sr 2.5 per nm² at 2.88–3.05 Å", "structure": {"cell_A": [[4.284, 6.081, 0.0], [-8.632, 6.081, 0.0], [0.0, 0.0, 57.6]], "symbols": "Sr Se Se Sr Ge Se Se Sr Ge Se Se Se Se Sr Sr Se Se Sr Ge Se Se Sr Ge Se Se Se Se Sr Sr Se Se Sr Ge Se Se Sr Ge Se Se Se Se Sr Sr Se Se Sr Ge Se Se Sr Ge Se Se Se Se Sr Sc Se Se Sc Se Se Sc Se Se Sc Sc Se Se Sc Se Se Sc Se Se Sc Sc Se Se Sc Se Se Sc Se Se Sc Sc Se Se Sc Se Se Sc Se Se Sc Sc Se Se Sc Se Se Sc Se Se Sc Sc Se Se Sc Se Se Sc Se Se Sc Sc Se Se Sc Se Se Sc Se Se Sc Sc Se Se Sc Se Se Sc Se Se Sc", "substrate_atoms": 56, "positions_from_the_learned_potential_A": [[-8.51, 6.02, 7.13], [-5.49, 6.53, 7.45], [1.46, 6.85, 7.37], [0.64, 4.69, 9.44], [-4.46, 7.77, 9.19], [0.23, 1.73, 9.38], [-4.86, 10.13, 9.27], [-5.51, 4.27, 9.66], [-2.15, 1.95, 9.3], [-2.14, 7.58, 8.93], [-2.49, 4.26, 9.15], [-5.17, 6.9, 11.28], [1.23, 7.05, 11.28], [-4.35, 12.15, 11.83], [-2.14, 6.19, 11.75], [-0.35, 3.5, 12.45], [-2.53, 9.58, 12.45], [-4.61, 8.29, 14.4], [0.35, 4.64, 14.4], [-7.17, 6.77, 14.4], [2.68, 5.08, 14.4], [-2.43, 2.21, 14.4], [-6.11, 4.64, 14.4], [-0.72, 6.77, 14.4], [-3.78, 5.08, 14.4], [-0.35, 3.5, 16.35], [-2.53, 9.58, 16.35], [-8.63, 6.08, 16.97], [-2.17, 6.08, 16.97], [-5.22, 6.93, 17.6], [1.24, 6.93, 17.6], [0.73, 4.53, 19.55], [-4.38, 7.97, 19.55], [0.15, 1.6, 19.55], [-4.75, 10.32, 19.55], [-5.73, 4.53, 19.55], [-2.21, 1.89, 19.55], [-2.02, 7.69, 19.55], [-2.57, 4.23, 19.55], [-5.22, 6.93, 21.5], [1.24, 6.93, 21.5], [-8.54, 6.16, 22.2], [-2.21, 6.05, 22.1], [-0.23, 3.49, 22.67], [-2.56, 9.63, 22.71], [-4.94, 8.38, 24.3], [0.46, 4.7, 24.58], [-7.26, 6.65, 25.04], [2.72, 5.18, 24.83], [-2.35, 2.19, 24.5], [-6.22, 4.59, 24.73], [-0.63, 6.81, 24.52], [-3.88, 5.0, 24.7], [-0.51, 3.6, 26.48], [-2.82, 9.2, 26.42], [-2.17, 6.24, 26.94], [-8.0, 6.19, 50.08], [-1.43, 1.57, 50.47], [-5.94, 4.73, 50.47], [1.69, 6.19, 48.55], [-4.82, 10.68, 48.4], [-6.88, 7.78, 48.4], [-0.45, 3.15, 48.56], [-5.83, 4.67, 46.57], [-1.53, 1.63, 46.57], [-8.0, 6.19, 46.49], [-4.77, 6.19, 44.61], [-6.94, 7.71, 44.59], [-4.77, 10.75, 44.59], [-5.85, 9.23, 42.67], [-1.51, 1.64, 42.66], [-5.84, 4.66, 42.66], [-7.99, 6.19, 42.65], [-4.78, 10.74, 40.73], [-6.93, 7.73, 40.74], [-4.77, 6.19, 40.72], [-3.68, 3.15, 38.76], [-5.85, 4.69, 38.74], [-1.51, 1.61, 38.74], [-2.62, 9.23, 36.83], [-6.93, 7.7, 36.82], [-4.78, 10.76, 36.82], [-4.77, 6.19, 36.81], [-1.51, 1.63, 34.89], [-5.85, 4.67, 34.89], [-3.68, 3.15, 34.87], [-2.65, 9.24, 32.95], [-4.79, 10.77, 32.94], [-6.9, 7.72, 32.93], [-7.97, 6.23, 30.95], [-5.78, 4.73, 31.07], [-1.51, 1.62, 30.99], [-5.83, 9.26, 30.94], [-6.9, 7.73, 29.05], [-4.77, 10.81, 29.1], [-2.6, 9.43, 29.17], [-1.54, 6.19, 50.08], [-3.6, 7.65, 50.47], [0.52, 4.73, 50.47], [-4.77, 6.19, 48.55], [-2.65, 4.6, 48.4], [-0.43, 7.78, 48.4], [-2.62, 9.23, 48.56], [0.63, 4.67, 46.57], [-3.7, 7.71, 46.57], [-1.54, 6.19, 46.49], [1.69, 6.19, 44.61], [-0.48, 7.71, 44.59], [-2.59, 4.67, 44.59], [-3.68, 3.15, 42.67], [-3.69, 7.72, 42.66], [0.62, 4.66, 42.66], [-1.54, 6.19, 42.65], [-2.6, 4.65, 40.73], [-0.47, 7.73, 40.74], [1.69, 6.19, 40.72], [-5.85, 9.23, 38.76], [0.61, 4.69, 38.74], [-3.69, 7.69, 38.74], [-0.45, 3.15, 36.83], [-0.47, 7.7, 36.82], [-2.6, 4.68, 36.82], [1.69, 6.19, 36.81], [-3.68, 7.71, 34.89], [0.6, 4.67, 34.89], [-5.85, 9.23, 34.87], [-0.43, 3.14, 32.95], [-2.62, 4.66, 32.94], [-0.5, 7.66, 32.97], [-1.56, 6.19, 30.99], [0.64, 4.72, 31.02], [-3.68, 7.74, 30.92], [-3.7, 3.07, 31.06], [-0.52, 7.71, 29.07], [-2.65, 4.54, 29.21], [-0.35, 3.16, 29.18]], "relaxed_positions_A": [[-8.51, 6.02, 7.13], [-5.49, 6.53, 7.45], [1.46, 6.85, 7.37], [0.64, 4.69, 9.44], [-4.46, 7.77, 9.19], [0.23, 1.73, 9.38], [-4.86, 10.13, 9.27], [-5.51, 4.27, 9.66], [-2.15, 1.95, 9.3], [-2.14, 7.58, 8.93], [-2.49, 4.26, 9.15], [-5.17, 6.9, 11.28], [1.23, 7.05, 11.28], [-4.35, 12.15, 11.83], [-2.14, 6.19, 11.75], [-0.35, 3.5, 12.45], [-2.53, 9.58, 12.45], [-4.61, 8.29, 14.4], [0.35, 4.64, 14.4], [-7.17, 6.77, 14.4], [2.68, 5.08, 14.4], [-2.43, 2.21, 14.4], [-6.11, 4.64, 14.4], [-0.72, 6.77, 14.4], [-3.78, 5.08, 14.4], [-0.35, 3.5, 16.35], [-2.53, 9.58, 16.35], [-8.63, 6.08, 16.97], [-2.17, 6.08, 16.97], [-5.22, 6.93, 17.6], [1.24, 6.93, 17.6], [0.73, 4.53, 19.55], [-4.38, 7.97, 19.55], [0.15, 1.6, 19.55], [-4.75, 10.32, 19.55], [-5.73, 4.53, 19.55], [-2.21, 1.89, 19.55], [-2.02, 7.69, 19.55], [-2.57, 4.23, 19.55], [-5.22, 6.93, 21.5], [1.24, 6.93, 21.5], [-8.54, 6.15, 22.2], [-2.21, 6.04, 22.1], [-0.23, 3.49, 22.65], [-2.55, 9.61, 22.69], [-4.89, 8.36, 24.34], [0.47, 4.71, 24.57], [-7.26, 6.65, 25.03], [2.74, 5.18, 24.8], [-2.32, 2.19, 24.51], [-6.21, 4.59, 24.72], [-0.61, 6.82, 24.5], [-3.87, 5.01, 24.69], [-0.47, 3.59, 26.47], [-2.77, 9.2, 26.43], [-2.09, 6.22, 26.94], [-8.02, 6.2, 50.14], [-1.44, 1.57, 50.52], [-5.95, 4.74, 50.52], [1.67, 6.2, 48.61], [-4.84, 10.69, 48.46], [-6.9, 7.79, 48.46], [-0.47, 3.16, 48.61], [-5.85, 4.67, 46.63], [-1.54, 1.64, 46.62], [-8.01, 6.2, 46.54], [-4.78, 6.2, 44.66], [-6.96, 7.72, 44.64], [-4.78, 10.75, 44.64], [-5.87, 9.23, 42.73], [-1.53, 1.64, 42.71], [-5.86, 4.67, 42.72], [-8.01, 6.19, 42.7], [-4.79, 10.74, 40.79], [-6.95, 7.73, 40.79], [-4.78, 6.2, 40.77], [-3.7, 3.16, 38.82], [-5.87, 4.69, 38.8], [-1.53, 1.62, 38.8], [-2.64, 9.23, 36.88], [-6.94, 7.71, 36.87], [-4.79, 10.77, 36.87], [-4.78, 6.19, 36.86], [-1.52, 1.63, 34.95], [-5.87, 4.68, 34.94], [-3.7, 3.16, 34.93], [-2.66, 9.25, 33.0], [-4.81, 10.78, 32.97], [-6.91, 7.73, 32.95], [-7.99, 6.23, 30.99], [-5.8, 4.73, 31.09], [-1.53, 1.62, 31.02], [-5.85, 9.27, 30.97], [-6.94, 7.75, 29.09], [-4.78, 10.81, 29.11], [-2.62, 9.41, 29.21], [-1.56, 6.2, 50.14], [-3.62, 7.65, 50.52], [0.5, 4.74, 50.52], [-4.78, 6.2, 48.61], [-2.66, 4.61, 48.46], [-0.44, 7.79, 48.46], [-2.64, 9.24, 48.61], [0.61, 4.67, 46.63], [-3.72, 7.72, 46.62], [-1.56, 6.2, 46.54], [1.67, 6.2, 44.66], [-0.5, 7.72, 44.64], [-2.61, 4.67, 44.64], [-3.7, 3.15, 42.73], [-3.71, 7.72, 42.71], [0.6, 4.67, 42.72], [-1.55, 6.19, 42.7], [-2.62, 4.66, 40.79], [-0.49, 7.73, 40.79], [1.67, 6.2, 40.77], [-5.87, 9.24, 38.82], [0.59, 4.69, 38.8], [-3.7, 7.7, 38.8], [-0.47, 3.15, 36.88], [-0.48, 7.71, 36.87], [-2.62, 4.68, 36.87], [1.67, 6.19, 36.86], [-3.7, 7.71, 34.95], [0.59, 4.68, 34.94], [-5.87, 9.24, 34.93], [-0.45, 3.15, 33.0], [-2.64, 4.66, 32.98], [-0.51, 7.67, 33.0], [-1.58, 6.19, 31.03], [0.61, 4.73, 31.05], [-3.7, 7.75, 30.96], [-3.71, 3.08, 31.09], [-0.54, 7.72, 29.11], [-2.66, 4.55, 29.22], [-0.37, 3.17, 29.22]], "largest_force_eV_per_A": 0.043}, "notes_on_the_results": {"warnings": ["Sr₂GeSe₄'s bare levels, and so the dipole, are those of its partly filled plane, and may be far from a real surface's. So may the line-up, where the crystals hardly bond."]}, "run_times": ["structure search with the learned potential PET-MAD and D3 (136 atoms): 265 s on 16 vCPUs (AMD EPYC).", "r²SCAN+rVV10 potentials and edges of a bulk crystal in our DFT code, 2 runs (14 to 20 atoms): 9 to 10 s each on 16 vCPUs (AMD EPYC).", "HSE06 band edges of a bulk crystal in our DFT code (14 atoms): 34 s on 16 vCPUs (AMD EPYC).", "HSE06 band edges of a bulk crystal in our DFT code (20 atoms): 35 s on 60 vCPUs (AMD EPYC).", "r²SCAN+rVV10 relaxation of a slab in our DFT code, 3 runs (56 to 136 atoms): 67 to 433 s each on 16 vCPUs (AMD EPYC, Intel Xeon).", "r²SCAN+rVV10 single point of a slab in our DFT code, 3 runs (56 to 136 atoms): 39 to 235 s each on 16 vCPUs (AMD EPYC, Intel Xeon)."]}